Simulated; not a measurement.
{"series": "Ordered monolayers: R–NH₂ → RNH₂*; bare Rh(111); 5.36 molecules per nm²", "what_changes": "the tail", "about": "These values are gathered from the members' own records, and the series may have further members that aren't given here. A pair of members is compared in the methods that have both. The methods disagree on it if two put it in opposite orders, each by more than any stated margin, and it's otherwise too close to tell if one is within that margin. Signs are counted likewise. A percentage is null where the mean size is within the margin. Agreement between methods doesn't show that they're right.", "quantities": [{"quantity": "the energy of the equation, per molecule, in eV", "methods_and_checks": ["Plane-wave PAW DFT in VASP 6.6.1, at 0 K with no vibrations. rev-vdW-DF2 relaxed the structures, and r²SCAN+rVV10, optB88-vdW and BEEF-vdW are single points on those. These calculations missed our marks against measured monolayers, as their changes of work function are off by 69 to 87%, mostly too negative, and their energies are unchecked. A second, harder search of 55 random layers found a packing over 0.1 eV lower for 3 of them, by up to 0.3 eV (16%). It moved their changes of work function, which depend strongly on the packing, by about 0.14 eV (12%) on average, and by up to 1.6 eV."], "members": [{"member": "R = butyl", "rev-vdW-DF2": -1.21, "r²SCAN+rVV10": -1.33, "optB88-vdW": -1.34, "BEEF-vdW": -0.78}, {"member": "R = octyl", "rev-vdW-DF2": -1.53, "r²SCAN+rVV10": -1.65, "optB88-vdW": -1.8, "BEEF-vdW": -1.09}, {"member": "R = dodecyl", "rev-vdW-DF2": -1.85, "r²SCAN+rVV10": -1.97, "optB88-vdW": -2.25, "BEEF-vdW": -1.4}, {"member": "R = octadecyl", "rev-vdW-DF2": -2.34, "r²SCAN+rVV10": -2.46, "optB88-vdW": -2.94, "BEEF-vdW": -1.86}], "agreement": {"margin": 0.1, "all methods": {"on_each_member's_sign": {"agree": 4, "disagree": 0}, "on_each_pair's_order": {"agree": 6, "disagree": 0}}, "r²SCAN+rVV10 against rev-vdW-DF2": {"on_each_member's_sign": {"agree": 4, "disagree": 0}, "on_each_pair's_order": {"agree": 6, "disagree": 0}, "mean_difference": -0.12, "mean_absolute_difference_as_percent_of_the_mean_size": 6.9, "mean_absolute_difference_in_changes_between_members_as_percent_of_their_mean_size": 0.0}, "optB88-vdW against rev-vdW-DF2": {"on_each_member's_sign": {"agree": 4, "disagree": 0}, "on_each_pair's_order": {"agree": 6, "disagree": 0}, "mean_difference": -0.35, "mean_absolute_difference_as_percent_of_the_mean_size": 20.2, "mean_absolute_difference_in_changes_between_members_as_percent_of_their_mean_size": 41.5}, "BEEF-vdW against rev-vdW-DF2": {"on_each_member's_sign": {"agree": 4, "disagree": 0}, "on_each_pair's_order": {"agree": 6, "disagree": 0}, "mean_difference": 0.45, "mean_absolute_difference_as_percent_of_the_mean_size": 26.0, "mean_absolute_difference_in_changes_between_members_as_percent_of_their_mean_size": 4.3}}}, {"quantity": "the change of work function, in eV", "methods_and_checks": ["Plane-wave PAW DFT in VASP 6.6.1, at 0 K with no vibrations. rev-vdW-DF2 relaxed the structures, and r²SCAN+rVV10, optB88-vdW and BEEF-vdW are single points on those. These calculations missed our marks against measured monolayers, as their changes of work function are off by 69 to 87%, mostly too negative, and their energies are unchecked. A second, harder search of 55 random layers found a packing over 0.1 eV lower for 3 of them, by up to 0.3 eV (16%). It moved their changes of work function, which depend strongly on the packing, by about 0.14 eV (12%) on average, and by up to 1.6 eV."], "members": [{"member": "R = butyl", "rev-vdW-DF2": -3.37, "r²SCAN+rVV10": -3.4, "optB88-vdW": -3.35, "BEEF-vdW": -3.28}, {"member": "R = octyl", "rev-vdW-DF2": -3.38, "r²SCAN+rVV10": -3.41, "optB88-vdW": -3.36, "BEEF-vdW": -3.3}, {"member": "R = dodecyl", "rev-vdW-DF2": -3.38, "r²SCAN+rVV10": -3.41, "optB88-vdW": -3.36, "BEEF-vdW": -3.29}, {"member": "R = octadecyl", "rev-vdW-DF2": -3.38, "r²SCAN+rVV10": -3.4, "optB88-vdW": -3.37, "BEEF-vdW": -3.3}], "agreement": {"margin": 0.3, "all methods": {"on_each_member's_sign": {"agree": 4, "disagree": 0}, "on_each_pair's_order": {"agree": 0, "disagree": 0, "too_close_to_tell": 6}}, "r²SCAN+rVV10 against rev-vdW-DF2": {"on_each_member's_sign": {"agree": 4, "disagree": 0}, "on_each_pair's_order": {"agree": 0, "disagree": 0, "too_close_to_tell": 6}, "mean_difference": -0.0275, "mean_absolute_difference_as_percent_of_the_mean_size": 0.8, "mean_absolute_difference_in_changes_between_members_as_percent_of_their_mean_size": null}, "optB88-vdW against rev-vdW-DF2": {"on_each_member's_sign": {"agree": 4, "disagree": 0}, "on_each_pair's_order": {"agree": 0, "disagree": 0, "too_close_to_tell": 6}, "mean_difference": 0.0175, "mean_absolute_difference_as_percent_of_the_mean_size": 0.5, "mean_absolute_difference_in_changes_between_members_as_percent_of_their_mean_size": null}, "BEEF-vdW against rev-vdW-DF2": {"on_each_member's_sign": {"agree": 4, "disagree": 0}, "on_each_pair's_order": {"agree": 0, "disagree": 0, "too_close_to_tell": 6}, "mean_difference": 0.085, "mean_absolute_difference_as_percent_of_the_mean_size": 2.5, "mean_absolute_difference_in_changes_between_members_as_percent_of_their_mean_size": null}}}]}